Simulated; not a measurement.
{"property": "energy of slip along a plane", "host": "Ni3Si", "host_structure": "L1₂", "slip": "slip by 1/6[1 1 -2] on (1 1 1)", "series": ["The slip by 1/6[1 1 -2] on (1 1 1) in L1₂ crystals", "Slip in L1₂ Ni3Si"], "definition": "It's the generalised stacking-fault energy: the excess over the perfect crystal, for each unit of area, as the crystal above a plane slips on that below. Its highest value is the unstable fault energy, and isn't a dislocation's Peierls barrier. On the straight path the atoms and the cell relax only along the normal. No atom relaxes along the vector, and the plane keeps its smallest cell, so a lower route may exist. Where the plane has unlike gaps between its layers of atoms, the curve is for one of them, which the structure shows.", "method": "r²SCAN, with plane waves and PAW, in a leaning periodic cell of 44 atoms with no vacuum, and one slip plane in its 22 Å. The learned potential PET-MAD mapped 77 shifts, up to 0.5 Å to either side of the straight path. It found no route over 4% lower, and r²SCAN's top fell by under 2% when it was shaken and freed sideways. The plane waves faded out smoothly about a cutoff of 480 eV, with Gaussian smearing of 0.2 eV, and energies are taken to zero width. It was relaxed on 7×7×2 (generalised) k-points, and its energy is on 12×12×2 (generalised). The DFT code's search for lower electronic states ran on each final structure, on the coarser mesh, and included magnetic ones. PBEsol, RPBE and LDA repeated the highest points and the end as single points on r²SCAN's structures, at 360, 360 and 360 eV. The structures were scaled by 0.999 for PBEsol, 1.020 for RPBE and 0.990 for LDA, which brings the pure host to that functional's own volume. There is no spin–orbit coupling, and no vibration or temperature. Neighbours are listed out to 2.99 Å, or to 1.22 times the nearest one's distance if that is more.", "known_errors": "The energy of slip hasn't been checked against measurements. Cells half as long again moved six curves' tops by 0.3% on average. A search on a wider grid, with about four times the points, found no lower unbroken path for any of 20 curves drawn at random.", "geometry_r2SCAN": {"vector_in_the_printed_cells_ang": [-1.225, -0.707, 0.0], "its_length_ang": 1.414, "gap_between_the_atomic_planes_ang": 2.0}, "straight_path": {"highest_energy_mJ_per_m2": {"r2SCAN": 709, "PBEsol": 693, "RPBE": 604, "LDA": 727}, "agreement": "The methods agree on the sign. They span 123, or 18% of their mean size.", "its_share_of_the_vector": 1.0, "remark": "The energy rises to the end, so no barrier holds the fault there.", "steepest_slope_r2SCAN_GPa": 9.62, "curve_r2SCAN": {"share_of_the_vector": [0.1, 0.2, 0.3, 0.4, 0.5, 0.6, 0.7, 0.8, 0.9, 1.0], "energy_mJ_per_m2": [33.3, 112, 205, 294, 371, 433, 482, 530, 598, 709], "restoring_stress_GPa": [4.38, 6.4, 6.58, 5.78, 4.61, 3.39, 2.7, 3.34, 5.75, 9.62], "expansion_along_the_normal_ang": [0.01, 0.02, 0.04, 0.05, 0.06, 0.06, 0.06, 0.06, 0.06, 0.06], "shortest_distance_across_the_plane_ang": ["Ni–Si 2.41", "Ni–Si 2.39", "Si–Ni 2.38", "Ni–Si 2.38", "Si–Ni 2.38", "Ni–Si 2.38", "Si–Ni 2.40", "Si–Ni 2.42", "Ni–Ni 2.45", "Ni–Ni 2.43"]}, "at_the_highest_point_r2SCAN": {"on_the_coarser_mesh_mJ_per_m2": 707, "nearest_inequivalent_atoms": [{"element": "Si", "height_ang": -1.04, "neighbours_ang": "1 Ni at 2.400, 2 Ni at 2.415, 6 Ni at 2.451, 2 Ni at 2.511, 1 Si at 2.589", "bader_charge_e": 0.41}, {"element": "Ni", "height_ang": -1.01, "neighbours_ang": "1 Si at 2.411, 2 Ni at 2.438, 4 Ni at 2.450, 2 Si at 2.450, 2 Ni at 2.487, 1 Ni at 2.542", "bader_charge_e": -0.14}, {"element": "Ni", "height_ang": -0.94, "neighbours_ang": "1 Ni at 2.433, 4 Ni at 2.450, 2 Si at 2.451, 1 Si at 2.464, 1 Ni at 2.477, 1 Ni at 2.487, 1 Ni at 2.492, 1 Si at 2.511", "bader_charge_e": -0.14}, {"element": "Ni", "height_ang": 1.04, "neighbours_ang": "1 Ni at 2.433, 4 Ni at 2.450, 2 Si at 2.451, 1 Si at 2.464, 1 Ni at 2.477, 1 Ni at 2.487, 1 Ni at 2.492, 1 Si at 2.511", "bader_charge_e": -0.14}, {"element": "Ni", "height_ang": 1.1, "neighbours_ang": "1 Si at 2.411, 2 Ni at 2.438, 4 Ni at 2.450, 2 Si at 2.450, 2 Ni at 2.487, 1 Ni at 2.542", "bader_charge_e": -0.14}, {"element": "Si", "height_ang": 1.13, "neighbours_ang": "1 Ni at 2.400, 2 Ni at 2.415, 6 Ni at 2.451, 2 Ni at 2.511, 1 Si at 2.589", "bader_charge_e": 0.41}], "cell_ang": [[4.899, 0.0, 0.0], [2.45, 4.243, 0.0], [-1.225, 2.121, 22.064]], "atoms_ang": ["Ni 3.674 3.536 0.966", "Ni 4.899 1.414 0.966", "Ni 6.124 3.536 0.965", "Si 2.450 1.414 0.965", "Ni 3.674 0.707 2.965", "Ni 2.450 2.829 2.965", "Ni 1.225 0.707 2.967", "Si 4.899 2.829 2.968", "Ni 1.225 2.121 4.969", "Ni 4.899 4.243 4.969", "Ni 3.674 2.121 4.964", "Si 2.450 4.243 4.959", "Ni 3.674 3.536 6.955", "Ni 4.899 1.414 6.955", "Ni 6.124 3.536 6.974", "Si 2.450 1.414 6.989", "Ni 6.124 4.950 9.007", "Ni 2.450 2.829 9.007", "Ni 3.674 4.950 8.942", "Si 4.899 2.829 8.913", "Ni 0.000 1.414 10.988", "Ni 3.674 3.536 10.988", "Ni 2.450 1.414 11.054", "Si 1.225 3.536 11.082", "Ni 2.450 2.829 13.040", "Ni 6.124 4.950 13.040", "Ni 4.899 2.829 13.021", "Si 3.674 4.950 13.006", "Ni 4.899 4.243 15.026", "Ni 1.225 2.121 15.026", "Ni 2.450 4.243 15.032", "Si 3.674 2.121 15.036", "Ni 2.450 5.657 17.030", "Ni 3.674 3.536 17.030", "Ni 4.899 5.657 17.029", "Si 1.225 3.536 17.027", "Ni 2.450 2.829 19.029", "Ni 1.225 4.950 19.029", "Ni 0.000 2.829 19.030", "Si 3.674 4.950 19.030", "Ni 4.899 4.243 21.030", "Ni 1.225 2.121 21.030", "Ni 2.450 4.243 21.030", "Si 3.674 2.121 21.030"]}}, "straight_path's_end": "It still bears a restoring stress of +9.6 GPa in r²SCAN, so it isn't at a minimum, and its energy would fall if it relaxed along the vector.", "energy_at_the_straight_path's_end_mJ_per_m2": {"r2SCAN": 709, "PBEsol": 693, "RPBE": 604, "LDA": 727}, "perfect_crystal_r2SCAN": {"space_group": "Pm-3m (221)", "unstrained_cell_to_which_the_indices_refer": {"a_ang": 3.464, "b_ang": 3.464, "c_ang": 3.464, "alpha": 90.0, "beta": 90.0, "gamma": 90.0}, "bulk_modulus_at_fixed_shape_and_sites_GPa": 240, "atoms": [{"element": "Ni", "neighbours_ang": "8 Ni at 2.450, 4 Si at 2.450", "bader_charge_e": -0.16}, {"element": "Si", "neighbours_ang": "12 Ni at 2.450", "bader_charge_e": 0.48}]}, "run_times": ["r²SCAN relaxation of the perfect crystal, in the DFT code (4 atoms): 31 s on 8 vCPUs (AMD EPYC).", "a search of paths of slip on the learned potential PET-MAD (24 atoms): 29 s on 16 vCPUs (AMD EPYC).", "r²SCAN single points of the perfect crystal, in the DFT code (44 atoms): 548 s on 8 vCPUs (AMD EPYC).", "r²SCAN relaxations and single points along a slip, in the DFT code, 11 runs (44 atoms): 311 to 500 s each on 16 vCPUs (AMD EPYC).", "PBEsol search for the perfect crystal's volume, in the DFT code (4 atoms): 7 s on 8 vCPUs (AMD EPYC).", "PBEsol single points on r²SCAN's structures, in the DFT code (44 atoms): 273 s on 16 vCPUs (AMD EPYC).", "RPBE search for the perfect crystal's volume, in the DFT code (4 atoms): 10 s on 8 vCPUs (AMD EPYC).", "RPBE single points on r²SCAN's structures, in the DFT code (44 atoms): 454 s on 16 vCPUs (AMD EPYC).", "LDA search for the perfect crystal's volume, in the DFT code (4 atoms): 8 s on 8 vCPUs (AMD EPYC).", "LDA single points on r²SCAN's structures, in the DFT code (44 atoms): 317 s on 16 vCPUs (AMD EPYC)."]}